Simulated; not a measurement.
{"series": "S at the Σ3 (112)[1-10] symmetric tilt boundary of fcc metals", "what_changes": "the host", "about": "These values are gathered from the members' own records, and the series may have further members that aren't given here. A pair of members is compared in the methods that have both. The methods disagree on it if two put it in opposite orders, each by more than any stated margin, and it's otherwise too close to tell if one is within that margin. Signs are counted likewise. A percentage is null where the mean size is within the margin. Agreement between methods doesn't show that they're right.", "quantities": [{"quantity": "segregation energy, in eV: the guest's lowest form at the boundary less its lowest in the bulk, so negative where it's bound", "methods_and_checks": ["r²SCAN relaxations, from a learned potential's search, with the other methods as single points on those structures, scaled to their own lattices. They're at 0 K, with one guest in a small periodic cell. In our tests on 14 cases in metals, twice the area moved the lowest segregation energy by 0.04 eV on average (6% of the mean size, and at most 0.20 eV), and the change in the work of separation by 0.05 eV on average (5% of the mean size, and at most 0.39 eV). Harder searches on other potentials found a form over 0.05 eV lower, in the bulk or at the boundary, in none of 40 random cases, and on the faces in 1 of 40. This sort missed its lab check, of segregation energies in metals. Differences between guests' enthalpies in one metal were off by 0.43 eV, or 139% of their measured size. The median of three of our higher-energy boundaries stood for a polycrystal. Ours is the lowest site's energy at 0 K, while a measurement is made hot, and averages over many sites."], "members": [{"member": "Cu", "r²SCAN": -0.5, "PBEsol": -0.41, "RPBE": -0.4}, {"member": "Rh", "r²SCAN": -1.24, "PBEsol": -1.33, "RPBE": -1.16}, {"member": "Ir", "r²SCAN": -1.17, "PBEsol": -1.12, "RPBE": -1.05}], "agreement": {"margin": 0.05, "all methods": {"on_each_member's_sign": {"agree": 3, "disagree": 0}, "on_each_pair's_order": {"agree": 3, "disagree": 0}}, "PBEsol against r²SCAN": {"on_each_member's_sign": {"agree": 3, "disagree": 0}, "on_each_pair's_order": {"agree": 3, "disagree": 0}, "mean_difference": 0.0167, "mean_absolute_difference_as_percent_of_the_mean_size": 7.9, "mean_absolute_difference_in_changes_between_members_as_percent_of_their_mean_size": 24.3}, "RPBE against r²SCAN": {"on_each_member's_sign": {"agree": 3, "disagree": 0}, "on_each_pair's_order": {"agree": 3, "disagree": 0}, "mean_difference": 0.1, "mean_absolute_difference_as_percent_of_the_mean_size": 10.3, "mean_absolute_difference_in_changes_between_members_as_percent_of_their_mean_size": 5.4}}}, {"quantity": "change in the ideal work of separation, in eV for each guest, when the boundary is parted into two free faces, with the guest in its lowest form on or just under either face", "methods_and_checks": ["r²SCAN relaxations, from a learned potential's search, with the other methods as single points on those structures, scaled to their own lattices. They're at 0 K, with one guest in a small periodic cell. In our tests on 14 cases in metals, twice the area moved the lowest segregation energy by 0.04 eV on average (6% of the mean size, and at most 0.20 eV), and the change in the work of separation by 0.05 eV on average (5% of the mean size, and at most 0.39 eV). Harder searches on other potentials found a form over 0.05 eV lower, in the bulk or at the boundary, in none of 40 random cases, and on the faces in 1 of 40. This sort passed its lab check, of the sign of a guest's effect on cohesion in metals. Most of those measurements are loose, and the size of the change is unchecked."], "members": [{"member": "Cu", "r²SCAN": -2.09, "PBEsol": -1.98, "RPBE": -1.85}, {"member": "Rh", "r²SCAN": -2.48, "PBEsol": -2.41, "RPBE": -2.26}, {"member": "Ir", "r²SCAN": -3.94, "PBEsol": -3.79, "RPBE": -3.71}], "agreement": {"margin": 0.05, "all methods": {"on_each_member's_sign": {"agree": 3, "disagree": 0}, "on_each_pair's_order": {"agree": 3, "disagree": 0}}, "PBEsol against r²SCAN": {"on_each_member's_sign": {"agree": 3, "disagree": 0}, "on_each_pair's_order": {"agree": 3, "disagree": 0}, "mean_difference": 0.11, "mean_absolute_difference_as_percent_of_the_mean_size": 3.9, "mean_absolute_difference_in_changes_between_members_as_percent_of_their_mean_size": 4.3}, "RPBE against r²SCAN": {"on_each_member's_sign": {"agree": 3, "disagree": 0}, "on_each_pair's_order": {"agree": 3, "disagree": 0}, "mean_difference": 0.23, "mean_absolute_difference_as_percent_of_the_mean_size": 8.1, "mean_absolute_difference_in_changes_between_members_as_percent_of_their_mean_size": 1.1}}}]}